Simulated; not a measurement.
{"material": "P-62m TaN(10-10) on Pmc2₁ ScAlN₂(100) [wurtzite (11-20)]", "family": "metals on semiconductors and insulators", "design": {"substrate": "ScAlN2", "film": "TaN", "fit": 1}, "method": "One abrupt interface between two stoichiometric slabs in vacuum, at 0 K, with the film strained to the substrate. Indices are on the axes of each space group's standard setting. Each crystal was relaxed beforehand in r²SCAN+rVV10 in VASP. The learned potential PET-MAD ranked its faces and endings, and with D3 chose the arrangement, and but for magnetic metals and some other magnets set the film's thinning and inner displacements and each slab's far face, which DFT holds as they are. r²SCAN+rVV10 in our DFT code (PAW, 480 eV, dipole correction) relaxed up to 6 Å on each side of the interface, and the same atoms of each slab alone, for up to three pairs of endings. The values are those of the pair with the highest work of separation less the cost of its two cuts, which is the potential's less what the bare slabs gain in DFT. Band edges are those of the unstrained bulk crystals in HSE06, plus any spin–orbit shift from r²SCAN in VASP, lined up by the atoms' potentials in each slab's middle, and followed to the interface along any field there.", "check_against_measurements": {"summary": "The barriers were compared with published measurements on 249 pairs, whatever face was measured and with a pair's two barriers related by its measured gap, and were 0.45 eV off for electrons and 0.53 for holes (root mean square), with the largest misses on wide gaps. Their differences between two substrates under one metal beat predicting none, though for electrons only narrowly without the gaps of over 5 eV, but those between two metals on one substrate didn't: they were 0.44 eV off against 0.38, though 70% of those measured at 0.2 eV or more had the right sign. The works were compared with those of 62 pairs, mostly from liquid drops on ceramics or glass and then raised by 28% (the median by which the solid metals' calculated surface energies exceed their liquids' measured surface tensions), and were 0.76 J/m² too high on average, most of all on nitrides, SiC and diamond, and their differences were worse than predicting none (1.04 against 0.54 J/m²). The dipole is unchecked. Where two metals' barriers were calculated to differ by 0.65 eV or more, the measured difference was typically a third of that, so a ranking of metals is the calculation's, and may not hold in real contacts. The 25 electron barriers that were calculated at 0.6 eV or less, with 1.5 eV or more for holes, were 0.5 eV too low on average. About a fifth of the library was added after this comparison: most of its magnets, ordered alloys and semimetals, every crystal of over 24 atoms, and those with Pr, Nd or a noble gas. Eleven electron barriers with those metals, seven of them Cr's, were then 0.77 eV off, or 0.43 without Cr on BN, which was 2.2 eV too low. Three more were stopped unfinished.", "properties": {"electron barrier": {"bar": "missed, with an error in a change of substrate of 0.63 eV, against a bar of 0.40 and 1.31 for predicting no change", "least_change_taken_as_resolved": "0.65 eV"}, "hole barrier": {"bar": "missed, with an error in a change of substrate of 0.80 eV, against a bar of 0.40 and 1.71 for predicting no change", "least_change_taken_as_resolved": "0.8 eV"}}, "failed": {"a barrier's change between two metals on one substrate": "an error of 0.44 eV, against a bar of 0.40 and 0.38 for predicting no change", "work of separation": "an error in a change of 1.04 J/m², against a bar of 0.45 and 0.54 for predicting no change"}}, "known_limit": "Against measurements of liquid metals on crystals with a gap, this method's works of separation did worse than predicting no change. They are those of ideal, clean faces, and can be many times the measured ones, above all on diamond, SiC and nitrides.", "warnings": ["Under this face, ScAlN₂'s ordered cell has planes with unlike shares of Sc and Al, where a random alloy's are alike. So its bare levels and the values belong to this ordering and ending, and needn't be the alloy's.", "ScAlN₂ is a small ordered cell, which stands for a crystal whose mixed atoms are usually disordered. Its gap and band edges may differ from a random one's by a few tenths of an eV.", "Nothing tests how far the two crystals would react in time, or whether this interface could be grown. Other faces, endings or oxygen contents can give very different values."], "caution": "Some of these results are doubtful; see the notes after them.", "substrate": {"formula": "ScAlN2", "space_group": "Pmc2_1", "lattice_lengths_A": [3.322, 5.916, 4.934], "face": "(100)", "cells_in_the_ending": 1, "outer_planes_before_relaxing": "Al₂N₂, Sc₂N₂ at 1.7 Å", "on_the_relaxed_bare_face": "each element's outermost atom lies at a depth of 0.0 Å for N, 0.3 Å for Al and 1.6 Å for Sc", "hse06_gap_eV": 4.21, "r2scan_rvv10_gap_without_spin_orbit_coupling_eV": 3.37, "spin_orbit_coupling_included": false, "bare_ionisation_energy_eV": 6.84, "bare_electron_affinity_eV": 2.63}, "film": {"formula": "TaN", "space_group": "P-62m", "lattice_lengths_A": [5.193, 5.193, 2.905], "face": "(10-10)", "cells_in_the_ending": 1, "outer_planes_before_relaxing": "TaN, TaN at 1.4 Å, TaN at 3.0 Å", "on_the_relaxed_bare_face": "each element's outermost atom lies at a depth of 0.0 Å for Ta and 0.1 Å for N", "note": "The lattice lengths are the unstrained crystal's, and the bare levels the strained film's.", "bare_work_function_eV": 4.48}, "fit": "2 cells of TaN(10-10) on 1 of ScAlN₂(100), with [1-210] along [001], in 29.2 Å² and 84 atoms; the film is strained by +1.8% and −5.0% in the plane and +2.0% along its normal", "values": {"electron_barrier_eV": 1.46, "hole_barrier_eV": 2.75, "work_of_separation_J_per_m2": 2.8, "shortest_distance_across_A": 2.08, "interface_dipole_eV": 0.39}, "standard_errors": {"work_of_separation_J_per_m2": 0.01, "electron_barrier_eV": 0.43, "hole_barrier_eV": 0.43, "interface_dipole_eV": 0.66, "shortest_distance_across_A": 0.06}, "definitions": {"electron_barrier_eV": "The substrate's conduction edge less the Fermi level.", "hole_barrier_eV": "The Fermi level less the substrate's valence edge.", "work_of_separation_J_per_m2": "The energy to part the interface into two relaxed slabs, with the film still strained.", "shortest_distance_across_A": "The shortest distance between an atom of the substrate and one of the film.", "interface_dipole_eV": "How far joining raises the film's levels against the substrate's, from where a common vacuum level puts them.", "standard_errors": "Rough allowances for tied endings, a field in a slab, charge in r²SCAN's bands or a semimetal's gap on the k-mesh. They aren't statistical, and leave out the method's own error."}, "search": ["the learned potential PET-MAD, with D3's dispersion, relaxed 96 placings of 6 pairs of endings, and has a work of separation of 2.86 J/m² for this one", "ScAlN₂ ends, before relaxing and in one cell of its face, in Al₂N₂, Sc₂N₂ at 1.7 Å", "TaN ends, before relaxing and in one cell of its face, in TaN, TaN at 1.4 Å, TaN at 3.0 Å", "ScAlN₂'s indices are on its ordered cell's axes, and its (100) is the (11-20) face of its parent wurtzite"], "other_endings": ["in the same DFT with ScAlN₂ ending in Sc₂N₂, Al₂N₂ at 1.7 Å and TaN ending in TaN, TaN at 1.6 Å, TaN at 2.9 Å, which ranks 0.08 J/m² behind: electron barrier 2.33 eV, hole barrier 1.88 eV, dipole +1.72 eV and work of separation 2.77 J/m², with a bare ionisation energy of 3.93 eV for ScAlN₂, a bare work function of 3.76 eV for TaN and Ta–N nearest across (its joined cell's furthest atom, of N, moved 1.48 Å; less sure, for states deep in a bare slab's gap and a rearranged joined cell)", "in the same DFT with ScAlN₂ ending in Sc₂N₂, Al₂N₂ at 1.7 Å, which ranks 0.39 J/m² behind: electron barrier 2.08 eV, hole barrier 2.13 eV, dipole +2.69 eV and work of separation 2.40 J/m², with a bare ionisation energy of 3.93 eV for ScAlN₂ and N–Sc nearest across (its joined cell's furthest atom, of N, moved 1.37 Å; less sure, for states deep in a bare slab's gap and a rearranged joined cell)", "another pair of endings ties with the first, in this ranking or in the potential's alone, so its values could have come first"], "bonding": "shortest distance across 2.08 Å (N–Al, the film's atom first); contacts within 1.17 times their covalent radii and 0.7 Å of both atoms' shortest: N–Al 3.4 per nm² at 2.08 Å, Ta–N 10.3 per nm² at 2.22–2.50 Å, Ta–Al 3.4 per nm² at 2.59 Å", "structure": {"cell_A": [[4.934, 0.0, 0.0], [0.0, 5.916, 0.0], [0.0, 0.0, 46.08]], "symbols": "Sc Sc N N Al Al N N Sc Sc N N Al Al N N Sc Sc N N Al Al N N Sc Sc N N Al Al N N Sc Sc N N Al Al N N Sc Sc N N Al Al N N Ta N Ta N N Ta Ta N Ta N N Ta Ta N Ta N N Ta Ta N Ta N N Ta Ta N Ta N N Ta Ta N Ta N N Ta", "substrate_atoms": 48, "positions_from_the_learned_potential_A": [[4.9, 4.91, 6.85], [2.43, 1.01, 6.85], [2.08, 4.94, 6.99], [4.54, 0.98, 6.99], [2.52, 3.93, 8.53], [0.05, 1.99, 8.53], [4.42, 3.79, 8.49], [1.95, 2.12, 8.49], [4.92, 4.88, 10.19], [2.45, 1.04, 10.19], [2.15, 4.83, 10.22], [4.62, 1.09, 10.22], [2.56, 3.9, 11.86], [0.09, 2.01, 11.86], [4.44, 3.78, 11.86], [1.97, 2.13, 11.86], [4.93, 4.88, 13.52], [2.46, 1.04, 13.52], [2.16, 4.83, 13.52], [4.63, 1.09, 13.52], [2.56, 3.9, 15.18], [0.09, 2.01, 15.18], [4.44, 3.78, 15.18], [1.97, 2.13, 15.18], [4.93, 4.88, 16.84], [2.46, 1.04, 16.84], [2.16, 4.83, 16.84], [4.63, 1.09, 16.84], [2.56, 3.9, 18.5], [0.09, 2.01, 18.5], [4.44, 3.78, 18.5], [1.97, 2.13, 18.5], [4.93, 4.88, 20.16], [2.46, 1.04, 20.16], [2.16, 4.83, 20.16], [4.63, 1.09, 20.16], [2.54, 3.89, 21.8], [0.1, 2.02, 21.77], [4.43, 3.8, 21.88], [1.97, 2.13, 21.81], [4.87, 4.83, 23.59], [2.51, 0.97, 23.42], [2.08, 4.79, 23.49], [4.66, 1.02, 23.36], [2.37, 3.78, 25.02], [0.21, 1.8, 24.99], [4.27, 3.77, 25.38], [2.02, 2.02, 25.05], [3.8, 3.72, 39.23], [1.92, 3.72, 39.07], [1.32, 5.2, 37.7], [4.65, 3.72, 37.45], [2.21, 3.72, 36.38], [3.74, 5.2, 36.11], [1.32, 3.72, 34.58], [4.27, 3.72, 34.6], [3.76, 5.2, 33.06], [2.24, 3.71, 32.77], [4.7, 3.72, 31.8], [1.29, 5.19, 31.52], [3.81, 3.72, 29.99], [1.81, 3.71, 29.99], [1.33, 5.21, 28.48], [4.71, 3.67, 28.15], [2.19, 3.87, 27.06], [3.83, 5.19, 27.02], [3.8, 0.76, 39.23], [1.92, 0.76, 39.07], [1.32, 2.24, 37.7], [4.65, 0.76, 37.45], [2.21, 0.76, 36.38], [3.74, 2.24, 36.11], [1.32, 0.76, 34.58], [4.27, 0.76, 34.6], [3.76, 2.25, 33.06], [2.24, 0.76, 32.77], [4.7, 0.76, 31.8], [1.3, 2.24, 31.52], [3.81, 0.76, 29.99], [1.81, 0.77, 30.03], [1.28, 2.23, 28.49], [4.73, 0.79, 28.17], [2.28, 0.67, 27.31], [3.6, 2.22, 26.99]], "relaxed_positions_A": [[4.9, 4.91, 6.85], [2.43, 1.01, 6.85], [2.08, 4.94, 6.99], [4.54, 0.98, 6.99], [2.52, 3.93, 8.53], [0.05, 1.99, 8.53], [4.42, 3.79, 8.49], [1.95, 2.12, 8.49], [4.92, 4.88, 10.19], [2.45, 1.04, 10.19], [2.15, 4.83, 10.22], [4.62, 1.09, 10.22], [2.56, 3.9, 11.86], [0.09, 2.01, 11.86], [4.44, 3.78, 11.86], [1.97, 2.13, 11.86], [4.93, 4.88, 13.52], [2.46, 1.04, 13.52], [2.16, 4.83, 13.52], [4.63, 1.09, 13.52], [2.56, 3.9, 15.18], [0.09, 2.01, 15.18], [4.44, 3.78, 15.18], [1.97, 2.13, 15.18], [4.93, 4.88, 16.84], [2.46, 1.04, 16.84], [2.16, 4.83, 16.84], [4.63, 1.09, 16.84], [2.56, 3.9, 18.5], [0.09, 2.01, 18.5], [4.44, 3.78, 18.5], [1.97, 2.13, 18.5], [4.93, 4.88, 20.16], [2.46, 1.04, 20.16], [2.16, 4.83, 20.16], [4.63, 1.09, 20.16], [2.55, 3.89, 21.81], [0.11, 2.03, 21.78], [4.44, 3.81, 21.88], [1.99, 2.13, 21.8], [4.87, 4.85, 23.61], [2.51, 0.98, 23.44], [2.08, 4.79, 23.48], [4.67, 1.04, 23.35], [2.39, 3.8, 25.02], [0.2, 1.85, 25.0], [4.29, 3.74, 25.4], [2.03, 2.05, 25.04], [3.77, 3.68, 39.23], [1.89, 3.68, 39.07], [1.29, 5.16, 37.7], [4.62, 3.68, 37.44], [2.18, 3.68, 36.38], [3.7, 5.16, 36.11], [1.29, 3.68, 34.58], [4.24, 3.68, 34.6], [3.73, 5.16, 33.06], [2.21, 3.67, 32.77], [4.67, 3.68, 31.8], [1.25, 5.15, 31.53], [3.75, 3.68, 29.99], [1.75, 3.66, 30.0], [1.28, 5.17, 28.54], [4.68, 3.65, 28.18], [2.15, 3.85, 27.09], [3.77, 5.16, 27.02], [3.77, 0.72, 39.23], [1.89, 0.72, 39.07], [1.29, 2.2, 37.7], [4.62, 0.72, 37.44], [2.18, 0.72, 36.38], [3.7, 2.2, 36.11], [1.29, 0.72, 34.58], [4.24, 0.72, 34.6], [3.73, 2.21, 33.06], [2.21, 0.72, 32.77], [4.67, 0.72, 31.81], [1.26, 2.2, 31.53], [3.74, 0.72, 29.99], [1.75, 0.73, 30.04], [1.23, 2.18, 28.51], [4.69, 0.74, 28.19], [2.21, 0.62, 27.31], [3.55, 2.18, 27.01]], "largest_force_eV_per_A": 0.062}, "notes_on_the_results": {"warnings": ["The slab of ScAlN₂ carries a field, by which its levels are put 0.25 eV lower at the interface than in its middle. The values are less sure for that."]}, "run_times": ["structure search with the learned potential PET-MAD and D3 (84 atoms): 324 s on 16 vCPUs (AMD EPYC).", "r²SCAN+rVV10 potentials and edges of a bulk crystal in our DFT code (8 atoms): 4 s on 16 vCPUs (AMD EPYC).", "HSE06 band edges of a bulk crystal in our DFT code (8 atoms): 5 s on 16 vCPUs (AMD EPYC).", "r²SCAN+rVV10 relaxation of a slab in our DFT code, 7 runs (36 to 84 atoms): 56 to 309 s each on 16 vCPUs (AMD EPYC, Intel Xeon).", "r²SCAN+rVV10 single point of a slab in our DFT code, 7 runs (36 to 84 atoms): 32 to 198 s each on 16 vCPUs (AMD EPYC)."]}